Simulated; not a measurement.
{"formula": "Ra2CaPoO6", "space_group": "Fm-3m", "property": "orbital make-up of the electronic states", "method": {"name": "r²SCAN, with Löwdin's projections of the states", "program": "our DFT code", "known_error": "In our tests on 61 crystals, our DFT code and VASP agreed within 0.05 eV on a centre and 1 point on a share nine times in ten, but another choice of orbitals often changes a share by 10 to 60% of itself, and typically moves a centre by 0.1 eV, or by 0.3 for an early metal's d and 0.7 for a metal's p."}, "notes": ["Our DFT code projects the states on free atoms' orbitals, made orthogonal by Löwdin's method, and our own script averages over energy, so counts and shares are approximate.", "A shell's centre is the mean energy of the middle 80% of its filled states, over all its element's atoms, and its marks are the means around their 10% and 90% points. Its count includes its share of the bonds, so a formally empty shell has one too.", "What a shell has below the lowest energy that is counted, as in the 2s bands of N, O and F, is left out, so its count can be short.", "Energies are from the valence-band top, and states are counted down to −12 eV. A shell may have gaps between its marks, so its centre is a mean and needn't be a level. Weight in a distant band can pull a mark far out, and the centre too.", "The shares of the highest filled and the lowest empty state are means over any states that are degenerate with them. Those within 0.3 eV can differ, since a flatter band nearby can outweigh that state.", "The empty d shells of Ra and Ca are projected on for the shares, and not for the counts.", "The d shells of Ra and Ca are wide enough to take in part of the neighbours' states, so their weight in the filled states can be too high.", "These states are calculated without spin–orbit coupling, which would split Po 6p.", "The remaining notes are on the crystal's structure and ground state.", "Nearly all the compounds of Po and Ra from which the hull is built are copies of like elements' compounds, so a missing competing phase is likelier than usual."], "caution": "Some of these results are doubtful; see the notes after them.", "values": {"filled_shells": {"Po 6p": {"electrons_per_atom": 1.3, "centre_eV": -4.11, "lower_mark_eV": -4.5, "upper_mark_eV": -3.8}, "O 2p": {"electrons_per_atom": 5.2, "centre_eV": -1.41, "lower_mark_eV": -4.1, "upper_mark_eV": -0.3}}, "shares_within_0.3_eV_of_the_valence_band_top_percent": {"O 2p": 96, "Ra 6d": 1, "the rest": 2}, "shares_within_0.3_eV_of_the_conduction_band_bottom_percent": {"O 2p": 56, "the rest": 44}, "shares_of_the_highest_filled_state_percent": {"O 2p": 99, "the rest": 1}, "shares_of_the_lowest_empty_state_percent": {"O 2p": 52, "the rest": 48}}, "structure": {"cell": {"a": 8.681}, "sites": [["Ra", "8c", 0.25, 0.25, 0.25], ["Ca", "4a", 0, 0, 0], ["Po", "4b", 0.5, 0.5, 0.5], ["O", "24e", 0.2644, 0, 0]], "relaxed_in": "r²SCAN", "starting_structure": "a guess, made by putting other elements into another crystal's structure, with its cell estimated from like compounds, by learned potentials and a fit to DFT's volumes"}, "ground_state": {"method": "r²SCAN", "program": "our DFT code", "energy_above_hull_meV_per_atom": 0, "magnetic_order": "none"}, "notes_on_the_results": {"notes": ["The rest of the states lies in shells that aren't named, such as most elements' outer s, or in no orbital, as between the atoms. At the conduction-band bottom it is so large that the named shells are a poor description. Most metals' empty p shells aren't projected on, so their neighbours' counts and shares take in part of that weight.", "The remaining notes are on the crystal's structure and ground state.", "Spin–orbit coupling narrows the gap in r²SCAN little, if at all. In our tests on such compounds of Pb, Bi or Po, that gap was typically 20 to 30% narrower than HSE06's, which may itself be too wide."]}, "run_times": {"this_property": ["Our DFT code, r²SCAN single point with density of states, 2 runs (10 atoms, 5×5×5 k-mesh, 11×11×11 k-mesh for the density of states): 6 to 10 s each on 16 vCPUs (Intel Xeon).", "Of these, the runs added for the analysis of the shells (methods run: r²SCAN) used 2.7 vCPU-minutes.", "Of these, the runs added for the analysis of the band edges (methods run: r²SCAN) used 96 vCPU-seconds.", "A calculation may also rest on runs that weren't added for it."]}}